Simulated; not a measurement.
{"formula": "Pt2CdSi", "space_group": "Pmmn", "property": "Bader charges", "method": {"name": "r²SCAN, with Bader's analysis of the density", "program": "our DFT code", "known_error": "In our tests on over 100 crystals, our DFT code's and VASP's mean charges of an element differed by 0.01 e in the median, and by about 0.3 e at most, in perchlorates, where our DFT code's match a calculation with all the electrons."}, "notes": ["A Bader charge is not an oxidation state: in a salt it's usually smaller, and in an alloy it also counts how the atoms share the space.", "Our own script averages the atoms' charges, and gives any maximum of the density on a bond between two like atoms of a non-metal or metalloid to those atoms.", "Electrons between the atoms, as in an electride, count as an atom's unless the density has a maximum there.", "The values leave out spin–orbit coupling."], "structure": {"origin_choice": 2, "cell": {"a": 3.65, "b": 5.515, "c": 6.971}, "sites": [["Pt", "4e", 0.25, -0.0013, 0.197], ["Cd", "2a", 0.25, 0.25, 0.5545], ["Si", "2b", 0.25, 0.75, 0.907]], "relaxed_in": "r²SCAN", "starting_structure": "a guess, made by putting other elements into another crystal's structure, and relaxing or resizing it with learned potentials"}, "values": {"mean_charges_e": {"Pt": -1.06, "Cd": 0.54, "Si": 1.58}, "mean_basin_volumes_Å3": {"Pt": 21.6, "Cd": 18.2, "Si": 8.8}}, "ground_state": {"method": "r²SCAN", "program": "our DFT code", "energy_above_hull_meV_per_atom": 0, "magnetic_order": "none"}, "run_times": {"this_property": ["Our DFT code, r²SCAN single point with Bader charges (8 atoms, 660 k-points): 16 s on 4 vCPUs (AMD EPYC)."]}}